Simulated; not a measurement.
{"material": "P4/nmm Ba₂OTe(001) on Pmc2₁ ScAlN₂(010) [wurtzite (10-10)]", "family": "junctions of semiconductors and insulators", "design": {"substrate": "ScAlN2", "film": "Ba2OTe", "fit": 1}, "method": "One abrupt interface between two stoichiometric slabs in vacuum, at 0 K, with the film strained to the substrate. Indices are on the axes of each space group's standard setting. Each crystal was relaxed beforehand in r²SCAN+rVV10 in VASP. The learned potential PET-MAD ranked its faces and endings, and with D3 chose the arrangement, and but for magnetic metals and some other magnets set the film's thinning and inner displacements and each slab's far face, which DFT holds as they are. r²SCAN+rVV10 in our DFT code (PAW, 480 eV, dipole correction) relaxed up to 6 Å on each side of the interface, and the same atoms of each slab alone, for up to three pairs of endings. The values are those of the pair with the highest work of separation less the cost of its two cuts, which is the potential's less what the bare slabs gain in DFT. Band edges are those of the unstrained bulk crystals in HSE06, plus any spin–orbit shift from r²SCAN in VASP, lined up by the atoms' potentials in each slab's middle, and followed to the interface along any field there.", "check_against_measurements": {"summary": "The valence offsets were compared with published measurements on 103 pairs, whatever face was measured, and the conduction offsets on 40, many of them derived from measured gaps. They were 0.91 and 0.93 eV off (root mean square). Half of the valence offsets were within 0.38 eV, but 19 missed by over 1 eV, and the worst by 3.9 eV. Sorted afterwards, those with a face that is said to be made neutral by a partly filled plane, or with a warning of a field, did no better than predicting no change, and those with a gap of over 6 eV were about 1.2 eV off. The work and the dipole are unchecked. About a fifth of the library was added after this comparison: most of its magnets, ordered alloys and semimetals, every crystal of over 24 atoms, and those with Pr, Nd or a noble gas.", "properties": {"valence offset": {"bar": "missed, with a mean error in a change of 0.92 eV, against a bar of 0.35 and 1.76 for predicting no change", "least_change_taken_as_resolved": "0.95 eV"}, "conduction offset": {"bar": "missed, with a mean error in a change of 0.70 eV, against a bar of 0.35 and 1.42 for predicting no change", "least_change_taken_as_resolved": "0.95 eV"}}}, "warnings": ["Under this face, ScAlN₂'s ordered cell has planes with unlike shares of Sc and Al, where a random alloy's are alike. So its bare levels and the values belong to this ordering and ending, and needn't be the alloy's.", "ScAlN₂ is a small ordered cell, which stands for a crystal whose mixed atoms are usually disordered. Its gap and band edges may differ from a random one's by a few tenths of an eV.", "Nothing tests how far the two crystals would react in time, or whether this interface could be grown. Other faces, endings or oxygen contents can give very different values."], "substrate": {"formula": "ScAlN2", "space_group": "Pmc2_1", "lattice_lengths_A": [3.322, 5.916, 4.934], "face": "(010)", "cells_in_the_ending": 1, "outer_planes_before_relaxing": "ScN, AlN at 1.0 Å, AlN at 2.8 Å", "on_the_relaxed_bare_face": "each element's outermost atom lies at a depth of 0.0 Å for Sc, 0.0 Å for N and 0.9 Å for Al", "hse06_gap_eV": 4.21, "r2scan_rvv10_gap_without_spin_orbit_coupling_eV": 3.37, "spin_orbit_coupling_included": false, "bare_ionisation_energy_eV": 4.51, "bare_electron_affinity_eV": 0.3}, "film": {"formula": "Ba2OTe", "space_group": "P4/nmm", "lattice_lengths_A": [5.042, 5.042, 9.982], "face": "(001)", "cells_in_the_ending": 1, "outer_planes_before_relaxing": "Ba, Te at 0.4 Å, O at 2.4 Å", "on_the_relaxed_bare_face": "each element's outermost atom lies at a depth of 0.0 Å for Ba, 0.3 Å for Te and 2.4 Å for O", "note": "The lattice lengths are the unstrained crystal's, and the bare levels the strained film's.", "hse06_gap_eV": 2.42, "r2scan_rvv10_gap_without_spin_orbit_coupling_eV": 2.1, "spin_orbit_coupling_included": true, "bare_ionisation_energy_eV": 4.31, "bare_electron_affinity_eV": 1.89}, "fit": "2 cells of Ba₂OTe(001) on 3 of ScAlN₂(010), with [100] along [001], in 49.2 Å² and 128 atoms; the film is strained by −1.2% and −2.1% in the plane and +0.8% along its normal", "values": {"valence_offset_eV": 0.02, "conduction_offset_eV": -1.78, "work_of_separation_J_per_m2": 1.29, "shortest_distance_across_A": 2.77, "interface_dipole_eV": -0.19, "alignment": "between types I and II, as the two valence edges are nearly level"}, "standard_errors": {}, "definitions": {"valence_offset_eV": "The film's valence edge less the substrate's.", "conduction_offset_eV": "The film's conduction edge less the substrate's.", "work_of_separation_J_per_m2": "The energy to part the interface into two relaxed slabs, with the film still strained.", "shortest_distance_across_A": "The shortest distance between an atom of the substrate and one of the film.", "interface_dipole_eV": "How far joining raises the film's levels against the substrate's, from where a common vacuum level puts them."}, "search": ["the learned potential PET-MAD, with D3's dispersion, relaxed 32 placings, and has a work of separation of 1.36 J/m² for this one", "ScAlN₂ ends, before relaxing and in one cell of its face, in ScN, AlN at 1.0 Å, AlN at 2.8 Å", "Ba₂OTe ends, before relaxing and in one cell of its face, in Ba, Te at 0.4 Å, O at 2.4 Å", "ScAlN₂'s indices are on its ordered cell's axes, and its (010) is the (10-10) face of its parent wurtzite"], "other_endings": [], "bonding": "shortest distance across 2.77 Å (Ba–N, the film's atom first); contacts within 1.17 times their covalent radii and 0.7 Å of both atoms' shortest: Ba–N 4.1 per nm² at 2.77–2.78 Å, Te–Sc 6.1 per nm² at 3.03–3.20 Å", "structure": {"cell_A": [[0.0, 4.934, 0.0], [-9.965, 0.0, 0.0], [0.0, 0.0, 53.76]], "symbols": "Sc N Al N N Al N Sc Sc N Al N N Al N Sc Sc N Al N N Al N Sc Sc N Al N N Al N Sc Sc N Al N N Al N Sc Sc N Al N N Al N Sc Sc N Al N N Al N Sc Sc N Al N N Al N Sc Sc N Al N N Al N Sc Sc N Al N N Al N Sc Sc N Al N N Al N Sc Sc N Al N N Al N Sc Ba Te O Ba Ba O Te Ba Ba Te O Ba Ba O Te Ba Ba Te O Ba Ba O Te Ba Ba Te O Ba Ba O Te Ba", "substrate_atoms": 96, "positions_from_the_learned_potential_A": [[-6.65, 4.9, 6.54], [-6.65, 2.86, 6.57], [-4.99, 2.43, 7.4], [-4.99, 0.51, 7.55], [-4.99, 2.97, 9.22], [-4.99, 4.84, 9.34], [-6.65, 0.31, 10.24], [-6.65, 2.47, 10.29], [-6.64, 0.0, 12.36], [-6.64, 2.77, 12.41], [-4.98, 2.38, 13.33], [-4.98, 0.5, 13.45], [-4.98, 2.96, 15.11], [-4.98, 4.84, 15.22], [-6.64, 0.31, 16.15], [-6.64, 2.47, 16.2], [-6.64, 0.0, 18.27], [-6.64, 2.77, 18.32], [-4.98, 2.38, 19.25], [-4.98, 0.5, 19.37], [-4.98, 2.96, 21.02], [-4.98, 4.84, 21.14], [-6.64, 0.31, 22.07], [-6.64, 2.47, 22.11], [-6.65, 0.01, 24.18], [-6.66, 2.77, 24.23], [-4.98, 2.38, 25.1], [-4.98, 0.51, 25.24], [-4.98, 2.99, 26.86], [-4.98, 4.89, 27.04], [-6.65, 0.36, 27.92], [-6.58, 2.45, 27.95], [-3.33, 4.9, 6.54], [-3.33, 2.86, 6.57], [-1.67, 2.43, 7.4], [-1.67, 0.51, 7.55], [-1.67, 2.97, 9.22], [-1.67, 4.84, 9.34], [-3.33, 0.31, 10.24], [-3.33, 2.47, 10.29], [-3.32, 0.0, 12.36], [-3.32, 2.77, 12.41], [-1.66, 2.38, 13.33], [-1.66, 0.5, 13.45], [-1.66, 2.96, 15.11], [-1.66, 4.84, 15.22], [-3.32, 0.31, 16.15], [-3.32, 2.47, 16.2], [-3.32, 0.0, 18.27], [-3.32, 2.77, 18.32], [-1.66, 2.38, 19.25], [-1.66, 0.5, 19.37], [-1.66, 2.96, 21.02], [-1.66, 4.84, 21.14], [-3.32, 0.31, 22.07], [-3.32, 2.47, 22.11], [-3.31, 0.01, 24.18], [-3.31, 2.77, 24.23], [-1.65, 2.38, 25.16], [-1.65, 0.5, 25.26], [-1.66, 2.96, 26.97], [-1.64, 4.87, 27.04], [-3.31, 0.36, 27.92], [-3.38, 2.45, 27.94], [-0.01, 4.9, 6.54], [-0.01, 2.86, 6.57], [-8.31, 2.43, 7.4], [-8.31, 0.51, 7.55], [-8.31, 2.97, 9.22], [-8.31, 4.84, 9.34], [-0.0, 0.31, 10.24], [-0.0, 2.47, 10.29], [0.0, 0.0, 12.36], [0.0, 2.77, 12.41], [-8.3, 2.38, 13.33], [-8.3, 0.5, 13.45], [-8.3, 2.96, 15.11], [-8.3, 4.84, 15.22], [0.0, 0.31, 16.15], [0.0, 2.47, 16.2], [0.0, 0.0, 18.27], [0.0, 2.77, 18.32], [-8.3, 2.38, 19.25], [-8.3, 0.5, 19.37], [-8.3, 2.96, 21.02], [-8.3, 4.84, 21.14], [0.0, 0.31, 22.07], [0.0, 2.47, 22.11], [-9.96, 0.0, 24.18], [-9.96, 2.77, 24.24], [-8.31, 2.38, 25.17], [-8.31, 0.5, 25.26], [-8.3, 2.96, 26.97], [-8.32, 4.87, 27.04], [-9.96, 0.36, 27.96], [-9.96, 2.44, 28.04], [-4.98, 2.62, 47.22], [-7.47, 0.16, 46.88], [-4.98, 2.62, 44.83], [-7.48, 2.62, 43.91], [-4.99, 0.15, 43.89], [-7.48, 0.15, 43.0], [-4.99, 2.62, 40.92], [-7.48, 0.15, 40.55], [-4.99, 2.62, 37.22], [-7.48, 0.15, 36.86], [-4.99, 2.62, 34.78], [-7.47, 2.62, 33.91], [-4.98, 0.15, 33.82], [-7.45, 0.16, 33.0], [-4.98, 2.64, 30.69], [-7.62, 0.13, 30.5], [-9.96, 2.62, 47.22], [-2.49, 0.16, 46.88], [-9.96, 2.62, 44.83], [-2.5, 2.62, 43.91], [-0.01, 0.15, 43.89], [-2.5, 0.15, 43.0], [-0.01, 2.62, 40.92], [-2.5, 0.15, 40.55], [-0.0, 2.62, 37.22], [-2.5, 0.15, 36.86], [-0.01, 2.62, 34.78], [-2.49, 2.62, 33.9], [-9.96, 0.15, 33.9], [-2.5, 0.16, 32.99], [-9.96, 2.62, 31.05], [-2.33, 0.13, 30.49]], "relaxed_positions_A": [[-6.65, 4.9, 6.54], [-6.65, 2.86, 6.57], [-4.99, 2.43, 7.4], [-4.99, 0.51, 7.55], [-4.99, 2.97, 9.22], [-4.99, 4.84, 9.34], [-6.65, 0.31, 10.24], [-6.65, 2.47, 10.29], [-6.64, 0.0, 12.36], [-6.64, 2.77, 12.41], [-4.98, 2.38, 13.33], [-4.98, 0.5, 13.45], [-4.98, 2.96, 15.11], [-4.98, 4.84, 15.22], [-6.64, 0.31, 16.15], [-6.64, 2.47, 16.2], [-6.64, 0.0, 18.27], [-6.64, 2.77, 18.32], [-4.98, 2.38, 19.25], [-4.98, 0.5, 19.37], [-4.98, 2.96, 21.02], [-4.98, 4.84, 21.14], [-6.64, 0.31, 22.07], [-6.64, 2.47, 22.11], [-6.65, 0.0, 24.18], [-6.65, 2.78, 24.23], [-4.98, 2.37, 25.11], [-4.98, 0.5, 25.25], [-4.98, 2.98, 26.87], [-4.98, 4.89, 27.05], [-6.65, 0.37, 27.92], [-6.58, 2.45, 27.96], [-3.33, 4.9, 6.54], [-3.33, 2.86, 6.57], [-1.67, 2.43, 7.4], [-1.67, 0.51, 7.55], [-1.67, 2.97, 9.22], [-1.67, 4.84, 9.34], [-3.33, 0.31, 10.24], [-3.33, 2.47, 10.29], [-3.32, 0.0, 12.36], [-3.32, 2.77, 12.41], [-1.66, 2.38, 13.33], [-1.66, 0.5, 13.45], [-1.66, 2.96, 15.11], [-1.66, 4.84, 15.22], [-3.32, 0.31, 16.15], [-3.32, 2.47, 16.2], [-3.32, 0.0, 18.27], [-3.32, 2.77, 18.32], [-1.66, 2.38, 19.25], [-1.66, 0.5, 19.37], [-1.66, 2.96, 21.02], [-1.66, 4.84, 21.14], [-3.32, 0.31, 22.07], [-3.32, 2.47, 22.11], [-3.32, 0.0, 24.18], [-3.31, 2.78, 24.23], [-1.66, 2.37, 25.17], [-1.65, 0.49, 25.26], [-1.67, 2.96, 26.97], [-1.64, 4.87, 27.05], [-3.31, 0.37, 27.92], [-3.38, 2.45, 27.96], [-0.01, 4.9, 6.54], [-0.01, 2.86, 6.57], [-8.31, 2.43, 7.4], [-8.31, 0.51, 7.55], [-8.31, 2.97, 9.22], [-8.31, 4.84, 9.34], [-0.0, 0.31, 10.24], [-0.0, 2.47, 10.29], [0.0, 0.0, 12.36], [0.0, 2.77, 12.41], [-8.3, 2.38, 13.33], [-8.3, 0.5, 13.45], [-8.3, 2.96, 15.11], [-8.3, 4.84, 15.22], [0.0, 0.31, 16.15], [0.0, 2.47, 16.2], [0.0, 0.0, 18.27], [0.0, 2.77, 18.32], [-8.3, 2.38, 19.25], [-8.3, 0.5, 19.37], [-8.3, 2.96, 21.02], [-8.3, 4.84, 21.14], [0.0, 0.31, 22.07], [0.0, 2.47, 22.11], [-9.96, 0.0, 24.18], [-9.96, 2.78, 24.24], [-8.31, 2.37, 25.17], [-8.31, 0.49, 25.26], [-8.3, 2.96, 26.97], [-8.32, 4.87, 27.05], [-9.96, 0.36, 27.95], [-9.96, 2.43, 28.03], [-4.97, 2.62, 47.27], [-7.47, 0.16, 46.94], [-4.98, 2.62, 44.88], [-7.48, 2.62, 43.97], [-4.99, 0.15, 43.94], [-7.48, 0.15, 43.05], [-4.98, 2.62, 40.97], [-7.48, 0.15, 40.6], [-4.98, 2.62, 37.27], [-7.48, 0.15, 36.91], [-4.98, 2.62, 34.83], [-7.47, 2.62, 33.95], [-4.98, 0.15, 33.85], [-7.46, 0.16, 33.02], [-4.98, 2.64, 30.72], [-7.6, 0.13, 30.52], [-9.96, 2.62, 47.27], [-2.48, 0.16, 46.94], [-9.96, 2.62, 44.88], [-2.5, 2.62, 43.97], [-0.01, 0.15, 43.94], [-2.49, 0.15, 43.05], [-0.0, 2.62, 40.97], [-2.49, 0.15, 40.6], [-0.0, 2.62, 37.27], [-2.49, 0.15, 36.91], [-0.0, 2.62, 34.83], [-2.49, 2.62, 33.95], [-9.96, 0.15, 33.93], [-2.5, 0.16, 33.02], [-9.96, 2.62, 31.05], [-2.35, 0.13, 30.51]], "largest_force_eV_per_A": 0.029}, "run_times": ["structure search with the learned potential PET-MAD and D3 (128 atoms): 253 s on 16 vCPUs (AMD EPYC).", "r²SCAN+rVV10 potentials and edges of a bulk crystal in our DFT code, 2 runs (8 atoms): 4 to 6 s each on 16 vCPUs (AMD EPYC).", "HSE06 band edges of a bulk crystal in our DFT code, 2 runs (8 atoms): 5 to 8 s each on 16 vCPUs (AMD EPYC).", "r²SCAN+rVV10 relaxation of a slab in our DFT code, 3 runs (32 to 128 atoms): 21 to 153 s each on 16 vCPUs (AMD EPYC, Intel Xeon).", "r²SCAN+rVV10 single point of a slab in our DFT code, 3 runs (32 to 128 atoms): 21 to 71 s each on 16 vCPUs (AMD EPYC, Intel Xeon)."]}